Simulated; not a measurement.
{"material": "P2₁/c Pd₇Se₂(001) on F-43m GaAs(110)", "family": "metals on semiconductors and insulators", "design": {"substrate": "GaAs", "film": "Pd7Se2", "fit": 1}, "method": "One abrupt interface between two stoichiometric slabs in vacuum, at 0 K, with the film strained to the substrate. Indices are on the axes of each space group's standard setting. Each crystal was relaxed beforehand in r²SCAN+rVV10 in VASP. The learned potential PET-MAD ranked its faces and endings, and with D3 chose the arrangement, and but for magnetic metals and some other magnets set the film's thinning and inner displacements and each slab's far face, which DFT holds as they are. r²SCAN+rVV10 in our DFT code (PAW, 480 eV, dipole correction) relaxed up to 6 Å on each side of the interface, and the same atoms of each slab alone, for up to three pairs of endings. The values are those of the pair with the highest work of separation less the cost of its two cuts, which is the potential's less what the bare slabs gain in DFT. Band edges are those of the unstrained bulk crystals in HSE06, plus any spin–orbit shift from r²SCAN in VASP, lined up by the atoms' potentials in each slab's middle, and followed to the interface along any field there.", "check_against_measurements": {"summary": "The barriers were compared with published measurements on 249 pairs, whatever face was measured and with a pair's two barriers related by its measured gap, and were 0.45 eV off for electrons and 0.53 for holes (root mean square), with the largest misses on wide gaps. Their differences between two substrates under one metal beat predicting none, though for electrons only narrowly without the gaps of over 5 eV, but those between two metals on one substrate didn't: they were 0.44 eV off against 0.38, though 70% of those measured at 0.2 eV or more had the right sign. The works were compared with those of 62 pairs, mostly from liquid drops on ceramics or glass and then raised by 28% (the median by which the solid metals' calculated surface energies exceed their liquids' measured surface tensions), and were 0.76 J/m² too high on average, most of all on nitrides, SiC and diamond, and their differences were worse than predicting none (1.04 against 0.54 J/m²). The dipole is unchecked. Where two metals' barriers were calculated to differ by 0.65 eV or more, the measured difference was typically a third of that, so a ranking of metals is the calculation's, and may not hold in real contacts. The 25 electron barriers that were calculated at 0.6 eV or less, with 1.5 eV or more for holes, were 0.5 eV too low on average. About a fifth of the library was added after this comparison: most of its magnets, ordered alloys and semimetals, every crystal of over 24 atoms, and those with Pr, Nd or a noble gas. Eleven electron barriers with those metals, seven of them Cr's, were then 0.77 eV off, or 0.43 without Cr on BN, which was 2.2 eV too low. Three more were stopped unfinished.", "properties": {"electron barrier": {"bar": "missed, with an error in a change of substrate of 0.63 eV, against a bar of 0.40 and 1.31 for predicting no change", "least_change_taken_as_resolved": "0.65 eV"}, "hole barrier": {"bar": "missed, with an error in a change of substrate of 0.80 eV, against a bar of 0.40 and 1.71 for predicting no change", "least_change_taken_as_resolved": "0.8 eV"}}, "failed": {"a barrier's change between two metals on one substrate": "an error of 0.44 eV, against a bar of 0.40 and 0.38 for predicting no change", "work of separation": "an error in a change of 1.04 J/m², against a bar of 0.45 and 0.54 for predicting no change"}}, "known_limit": "Against measurements of liquid metals on crystals with a gap, this method's works of separation did worse than predicting no change. They are those of ideal, clean faces, and can be many times the measured ones, above all on diamond, SiC and nitrides. Our DFT code often warns that a k-mesh, which is shifted off Γ, lacks the crystal's symmetry. For 107 bulk crystals with that warning, the HSE06 gaps were within 0.1 eV of VASP's. Its effect on the slabs is untested.", "warnings": ["Nothing tests how far the two crystals would react in time, or whether this interface could be grown. Other faces, endings or oxygen contents can give very different values."], "substrate": {"formula": "GaAs", "space_group": "F-43m", "lattice_lengths_A": [5.65, 5.65, 5.65], "face": "(110)", "cells_in_the_ending": 1, "outer_planes_before_relaxing": "GaAs, GaAs at 2.0 Å", "on_the_relaxed_bare_face": "each element's outermost atom lies at a depth of 0.0 Å for As and 0.7 Å for Ga", "hse06_gap_eV": 1.31, "r2scan_rvv10_gap_without_spin_orbit_coupling_eV": 1.02, "spin_orbit_coupling_included": true, "bare_ionisation_energy_eV": 5.17, "bare_electron_affinity_eV": 3.86}, "film": {"formula": "Pd7Se2", "space_group": "P2_1/c", "lattice_lengths_A": [5.568, 5.364, 9.458], "face": "(001)", "cells_in_the_ending": 1, "outer_planes_before_relaxing": "Pd, Pd at 0.7 Å, PdSe at 1.3 Å, Pd at 2.0 Å", "on_the_relaxed_bare_face": "each element's outermost atom lies at a depth of 0.0 Å for Se and 0.2 Å for Pd", "note": "The lattice lengths are the unstrained crystal's, and the bare levels the strained film's.", "bare_work_function_eV": 4.96}, "fit": "3 cells of Pd₇Se₂(001) on 4 of GaAs(110), with [100] along [001], in 90.3 Å² and 177 atoms; the film is strained by +1.5% and −0.7% in the plane and −0.4% along its normal", "values": {"electron_barrier_eV": 0.83, "hole_barrier_eV": 0.47, "work_of_separation_J_per_m2": 1.65, "shortest_distance_across_A": 2.4, "interface_dipole_eV": 0.27}, "standard_errors": {}, "definitions": {"electron_barrier_eV": "The substrate's conduction edge less the Fermi level.", "hole_barrier_eV": "The Fermi level less the substrate's valence edge.", "work_of_separation_J_per_m2": "The energy to part the interface into two relaxed slabs, with the film still strained.", "shortest_distance_across_A": "The shortest distance between an atom of the substrate and one of the film.", "interface_dipole_eV": "How far joining raises the film's levels against the substrate's, from where a common vacuum level puts them."}, "search": ["the learned potential PET-MAD, with D3's dispersion, relaxed 32 placings of 2 pairs of endings, and has a work of separation of 1.59 J/m² for this one", "GaAs ends, before relaxing and in one cell of its face, in GaAs, GaAs at 2.0 Å", "Pd₇Se₂ ends, before relaxing and in one cell of its face, in Pd, Pd at 0.7 Å, PdSe at 1.3 Å, Pd at 2.0 Å"], "other_endings": ["in the same DFT with Pd₇Se₂ ending in Pd, PdSe at 0.6 Å, Pd at 1.3 Å, Pd at 2.1 Å, which ranks 0.24 J/m² behind: electron barrier 0.90 eV, hole barrier 0.41 eV, dipole +0.34 eV and work of separation 1.40 J/m², with a bare work function of 5.10 eV for Pd₇Se₂ and Pd–As nearest across (its joined cell's furthest atom, of Pd, moved 0.71 Å)"], "bonding": "shortest distance across 2.40 Å (Pd–As, the film's atom first); contacts within 1.17 times their covalent radii and 0.7 Å of both atoms' shortest: Pd–As 11.1 per nm² at 2.40–2.89 Å, Pd–Ga 10.0 per nm² at 2.49–2.80 Å, Se–Ga 1.1 per nm² at 2.56 Å", "structure": {"cell_A": [[0.0, 5.65, 0.0], [-15.98, 0.0, 0.0], [0.0, 0.0, 50.4]], "symbols": "Ga As Ga As Ga As Ga As Ga As Ga As Ga As Ga As Ga As Ga As Ga As Ga As Ga As Ga As Ga As Ga As Ga As Ga As Ga As Ga As Ga As Ga As Ga As Ga As Ga As Ga As Ga As Ga As Ga As Ga As Ga As Ga As Ga As Ga As Ga As Ga As Ga As Ga As Ga As Ga As Ga As Ga As Ga As Ga As Ga As Ga As Ga As Ga As Pd Se Pd Pd Pd Pd Se Pd Pd Pd Se Pd Pd Pd Pd Se Pd Pd Pd Se Pd Pd Pd Pd Se Pd Pd Pd Se Pd Pd Pd Pd Se Pd Pd Pd Se Pd Pd Pd Pd Se Pd Pd Pd Se Pd Pd Pd Pd Se Pd Pd Pd Se Pd Pd Pd Pd Se Pd Pd Pd Se Pd Pd Pd Pd Se Pd Pd Pd Se Pd Pd Pd Pd Se Pd Pd", "substrate_atoms": 96, "positions_from_the_learned_potential_A": [[-9.99, 2.42, 7.33], [-11.99, 1.23, 6.66], [-11.99, 0.01, 8.82], [-9.99, 4.25, 8.92], [-9.99, 2.81, 10.91], [-11.99, 1.39, 10.88], [-11.98, 0.0, 12.9], [-9.99, 4.24, 12.9], [-9.99, 2.82, 14.89], [-11.98, 1.41, 14.89], [-11.98, 0.0, 16.89], [-9.99, 4.24, 16.89], [-9.99, 2.82, 18.89], [-11.98, 1.41, 18.89], [-11.98, 0.0, 20.89], [-9.99, 4.24, 20.89], [-9.99, 2.82, 22.88], [-11.98, 1.41, 22.88], [-11.99, 5.61, 24.85], [-9.98, 4.23, 24.91], [-10.04, 2.81, 26.9], [-12.02, 1.38, 26.81], [-11.98, 0.1, 28.87], [-10.47, 3.77, 29.13], [-6.0, 2.42, 7.33], [-8.0, 1.23, 6.66], [-7.99, 0.01, 8.82], [-6.0, 4.25, 8.92], [-5.99, 2.81, 10.91], [-7.99, 1.39, 10.88], [-7.99, 0.0, 12.9], [-5.99, 4.24, 12.9], [-5.99, 2.82, 14.89], [-7.99, 1.41, 14.89], [-7.99, 0.0, 16.89], [-5.99, 4.24, 16.89], [-5.99, 2.82, 18.89], [-7.99, 1.41, 18.89], [-7.99, 0.0, 20.89], [-5.99, 4.24, 20.89], [-5.99, 2.82, 22.88], [-7.99, 1.41, 22.88], [-8.01, 0.02, 24.89], [-6.01, 4.27, 24.86], [-6.03, 2.86, 26.83], [-8.01, 1.42, 26.92], [-7.58, 0.31, 29.07], [-5.89, 4.16, 28.93], [-2.0, 2.42, 7.33], [-4.0, 1.23, 6.66], [-4.0, 0.01, 8.82], [-2.0, 4.25, 8.92], [-2.0, 2.81, 10.91], [-4.0, 1.39, 10.88], [-3.99, 0.0, 12.9], [-2.0, 4.24, 12.9], [-2.0, 2.82, 14.89], [-3.99, 1.41, 14.89], [-3.99, 0.0, 16.89], [-2.0, 4.24, 16.89], [-2.0, 2.82, 18.89], [-3.99, 1.41, 18.89], [-3.99, 0.0, 20.89], [-2.0, 4.24, 20.89], [-2.0, 2.82, 22.88], [-3.99, 1.41, 22.88], [-3.99, 5.63, 24.85], [-1.97, 4.25, 24.85], [-1.9, 2.81, 26.81], [-4.0, 1.51, 26.76], [-3.97, 0.09, 28.65], [-1.94, 4.35, 28.71], [-13.99, 2.42, 7.33], [-0.01, 1.23, 6.66], [-0.0, 0.01, 8.82], [-13.98, 4.25, 8.92], [-13.98, 2.81, 10.91], [-0.0, 1.39, 10.88], [-15.98, 0.0, 12.9], [-13.98, 4.24, 12.9], [-13.98, 2.82, 14.89], [0.0, 1.41, 14.89], [0.0, 0.0, 16.89], [-13.98, 4.24, 16.89], [-13.98, 2.82, 18.89], [-15.98, 1.41, 18.89], [-15.98, 0.0, 20.89], [-13.98, 4.24, 20.89], [-13.98, 2.82, 22.88], [0.0, 1.41, 22.88], [-15.95, 0.01, 24.92], [-13.99, 4.21, 24.9], [-14.02, 2.83, 26.93], [-15.94, 1.35, 27.01], [-0.34, 0.52, 29.4], [-13.73, 4.01, 29.07], [-12.44, 0.24, 43.02], [-11.41, 3.75, 43.74], [-9.78, 5.06, 42.55], [-7.91, 2.97, 42.38], [-10.6, 2.2, 41.89], [-11.87, 4.91, 40.61], [-8.61, 0.97, 41.07], [-9.19, 3.94, 40.11], [-7.03, 2.2, 39.61], [-10.05, 0.78, 39.02], [-10.97, 3.97, 38.45], [-7.63, 5.43, 38.16], [-8.92, 2.86, 37.64], [-11.58, 2.12, 36.82], [-10.29, 5.2, 36.3], [-8.3, 1.02, 36.01], [-7.49, 4.26, 35.59], [-9.75, 2.67, 34.88], [-11.97, 1.03, 34.14], [-11.27, 4.18, 33.65], [-9.29, 5.6, 33.73], [-7.84, 3.27, 32.97], [-10.38, 2.48, 32.1], [-11.36, 5.58, 31.42], [-8.35, 1.13, 31.79], [-8.87, 4.59, 30.69], [-7.09, 2.5, 30.25], [-1.78, 0.24, 43.02], [-0.76, 3.75, 43.74], [-15.1, 5.06, 42.55], [-13.24, 2.97, 42.38], [-15.93, 2.2, 41.89], [-1.22, 4.91, 40.61], [-13.93, 0.97, 41.07], [-14.52, 3.94, 40.11], [-12.35, 2.2, 39.61], [-15.38, 0.78, 39.02], [-0.32, 3.97, 38.45], [-12.96, 5.43, 38.16], [-14.25, 2.86, 37.64], [-0.93, 2.12, 36.82], [-15.62, 5.2, 36.3], [-13.63, 1.02, 36.01], [-12.8, 4.25, 35.56], [-15.04, 2.72, 34.88], [-1.24, 0.98, 34.3], [-0.59, 4.17, 33.44], [-14.54, 5.54, 33.71], [-13.26, 3.15, 32.72], [-15.74, 2.04, 32.28], [-1.7, 0.01, 31.67], [-13.67, 0.9, 31.57], [-15.2, 4.53, 30.91], [-12.22, 2.35, 30.11], [-7.11, 0.24, 43.02], [-6.08, 3.75, 43.74], [-4.45, 5.06, 42.55], [-2.59, 2.97, 42.38], [-5.28, 2.2, 41.89], [-6.55, 4.91, 40.61], [-3.28, 0.97, 41.07], [-3.86, 3.94, 40.11], [-1.7, 2.2, 39.61], [-4.72, 0.78, 39.02], [-5.65, 3.97, 38.45], [-2.3, 5.43, 38.16], [-3.59, 2.86, 37.64], [-6.26, 2.12, 36.82], [-4.96, 5.2, 36.3], [-2.97, 1.02, 36.01], [-2.15, 4.22, 35.45], [-4.39, 2.62, 34.89], [-6.63, 0.98, 34.17], [-5.77, 4.26, 33.76], [-3.83, 0.02, 33.48], [-2.58, 2.97, 32.83], [-5.21, 2.34, 32.2], [-6.17, 5.35, 31.48], [-3.49, 1.46, 30.72], [-3.83, 4.06, 30.49], [-1.3, 2.66, 30.29]], "relaxed_positions_A": [[-9.99, 2.42, 7.33], [-11.99, 1.23, 6.66], [-11.99, 0.01, 8.82], [-9.99, 4.25, 8.92], [-9.99, 2.81, 10.91], [-11.99, 1.39, 10.88], [-11.98, 0.0, 12.9], [-9.99, 4.24, 12.9], [-9.99, 2.82, 14.89], [-11.98, 1.41, 14.89], [-11.98, 0.0, 16.89], [-9.99, 4.24, 16.89], [-9.99, 2.82, 18.89], [-11.98, 1.41, 18.89], [-11.98, 0.0, 20.89], [-9.99, 4.24, 20.89], [-9.99, 2.82, 22.88], [-11.98, 1.41, 22.88], [-12.0, 5.62, 24.85], [-9.99, 4.23, 24.9], [-10.03, 2.85, 26.93], [-12.01, 1.43, 26.79], [-12.02, 0.17, 28.86], [-10.51, 3.85, 29.14], [-6.0, 2.42, 7.33], [-8.0, 1.23, 6.66], [-7.99, 0.01, 8.82], [-6.0, 4.25, 8.92], [-5.99, 2.81, 10.91], [-7.99, 1.39, 10.88], [-7.99, 0.0, 12.9], [-5.99, 4.24, 12.9], [-5.99, 2.82, 14.89], [-7.99, 1.41, 14.89], [-7.99, 0.0, 16.89], [-5.99, 4.24, 16.89], [-5.99, 2.82, 18.89], [-7.99, 1.41, 18.89], [-7.99, 0.0, 20.89], [-5.99, 4.24, 20.89], [-5.99, 2.82, 22.88], [-7.99, 1.41, 22.88], [-8.02, 0.02, 24.89], [-6.02, 4.28, 24.85], [-6.04, 2.87, 26.82], [-8.03, 1.43, 26.92], [-7.6, 0.34, 29.09], [-5.95, 4.17, 28.9], [-2.0, 2.42, 7.33], [-4.0, 1.23, 6.66], [-4.0, 0.01, 8.82], [-2.0, 4.25, 8.92], [-2.0, 2.81, 10.91], [-4.0, 1.39, 10.88], [-3.99, 0.0, 12.9], [-2.0, 4.24, 12.9], [-2.0, 2.82, 14.89], [-3.99, 1.41, 14.89], [-3.99, 0.0, 16.89], [-2.0, 4.24, 16.89], [-2.0, 2.82, 18.89], [-3.99, 1.41, 18.89], [-3.99, 0.0, 20.89], [-2.0, 4.24, 20.89], [-2.0, 2.82, 22.88], [-3.99, 1.41, 22.88], [-3.99, 5.63, 24.86], [-1.97, 4.25, 24.86], [-1.92, 2.81, 26.83], [-4.0, 1.51, 26.77], [-3.98, 0.08, 28.68], [-1.93, 4.36, 28.71], [-13.99, 2.42, 7.33], [-0.01, 1.23, 6.66], [-0.0, 0.01, 8.82], [-13.98, 4.25, 8.92], [-13.98, 2.81, 10.91], [-0.0, 1.39, 10.88], [-15.98, 0.0, 12.9], [-13.98, 4.24, 12.9], [-13.98, 2.82, 14.89], [0.0, 1.41, 14.89], [0.0, 0.0, 16.89], [-13.98, 4.24, 16.89], [-13.98, 2.82, 18.89], [-15.98, 1.41, 18.89], [-15.98, 0.0, 20.89], [-13.98, 4.24, 20.89], [-13.98, 2.82, 22.88], [0.0, 1.41, 22.88], [-15.96, 0.02, 24.93], [-14.0, 4.23, 24.88], [-14.02, 2.84, 26.91], [-15.95, 1.35, 27.03], [-0.3, 0.48, 29.43], [-13.75, 4.05, 29.02], [-12.4, 0.22, 43.03], [-11.37, 3.73, 43.74], [-9.74, 5.04, 42.56], [-7.88, 2.96, 42.38], [-10.57, 2.18, 41.9], [-11.84, 4.9, 40.62], [-8.57, 0.95, 41.08], [-9.15, 3.93, 40.12], [-6.99, 2.18, 39.62], [-10.01, 0.76, 39.02], [-10.94, 3.95, 38.46], [-7.6, 5.42, 38.17], [-8.88, 2.85, 37.64], [-11.55, 2.11, 36.83], [-10.25, 5.18, 36.31], [-8.27, 1.0, 36.02], [-7.47, 4.24, 35.61], [-9.74, 2.62, 34.88], [-11.98, 1.01, 34.08], [-11.23, 4.17, 33.73], [-9.26, 5.6, 33.67], [-7.83, 3.23, 33.02], [-10.41, 2.51, 32.1], [-11.33, 5.56, 31.33], [-8.42, 1.15, 31.72], [-8.84, 4.53, 30.72], [-7.0, 2.5, 30.3], [-1.75, 0.22, 43.03], [-0.72, 3.73, 43.74], [-15.07, 5.04, 42.56], [-13.2, 2.96, 42.38], [-15.9, 2.18, 41.9], [-1.19, 4.9, 40.62], [-13.9, 0.95, 41.08], [-14.48, 3.93, 40.12], [-12.32, 2.18, 39.62], [-15.34, 0.76, 39.02], [-0.28, 3.95, 38.46], [-12.92, 5.42, 38.17], [-14.21, 2.85, 37.64], [-0.89, 2.11, 36.83], [-15.58, 5.18, 36.31], [-13.59, 1.0, 36.02], [-12.79, 4.24, 35.59], [-15.02, 2.67, 34.88], [-1.27, 0.98, 34.27], [-0.58, 4.14, 33.51], [-14.56, 5.53, 33.71], [-13.25, 3.14, 32.79], [-15.7, 2.02, 32.27], [-1.64, -0.05, 31.66], [-13.58, 0.91, 31.65], [-15.13, 4.5, 30.94], [-12.26, 2.43, 30.15], [-7.08, 0.22, 43.03], [-6.05, 3.73, 43.74], [-4.42, 5.04, 42.56], [-2.55, 2.96, 42.38], [-5.24, 2.18, 41.9], [-6.51, 4.9, 40.62], [-3.25, 0.95, 41.08], [-3.83, 3.93, 40.12], [-1.67, 2.18, 39.62], [-4.69, 0.76, 39.02], [-5.61, 3.95, 38.46], [-2.27, 5.42, 38.17], [-3.56, 2.85, 37.64], [-6.22, 2.11, 36.83], [-4.93, 5.18, 36.31], [-2.94, 1.0, 36.02], [-2.14, 4.23, 35.47], [-4.37, 2.59, 34.9], [-6.64, 0.96, 34.16], [-5.76, 4.26, 33.77], [-3.82, 0.02, 33.43], [-2.56, 3.0, 32.82], [-5.17, 2.35, 32.24], [-6.2, 5.4, 31.45], [-3.46, 1.39, 30.82], [-3.88, 3.98, 30.44], [-1.34, 2.61, 30.29]], "largest_force_eV_per_A": 0.047}, "run_times": ["structure search with the learned potential PET-MAD and D3 (177 atoms): 535 s on 16 vCPUs (AMD EPYC).", "r²SCAN+rVV10 potentials and edges of a bulk crystal in our DFT code (2 atoms): 9 s on 16 vCPUs (Intel Xeon).", "HSE06 band edges of a bulk crystal in our DFT code (2 atoms): 11 s on 16 vCPUs (Intel Xeon).", "r²SCAN+rVV10 relaxation of a slab in our DFT code, 5 runs (81 to 177 atoms): 288 to 3,126 s each on 16 vCPUs (AMD EPYC, Intel Xeon).", "r²SCAN+rVV10 single point of a slab in our DFT code, 2 runs (177 atoms): 252 to 422 s each on 60 vCPUs (AMD EPYC, Intel Xeon).", "r²SCAN+rVV10 single point of a slab in our DFT code, 3 runs (81 to 96 atoms): 128 to 239 s each on 16 vCPUs (Intel Xeon)."]}